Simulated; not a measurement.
{"subject": "Segregation of Ca to the Σ9 (114)[1-10] symmetric tilt boundary of Mo (bcc)", "series": ["Guests at the Σ9 (114)[1-10] symmetric tilt boundary of Mo (bcc), in which the guest changes", "Ca at the grain boundaries of Mo (bcc), in which the boundary changes", "Ca at the Σ9 (114)[1-10] symmetric tilt boundary of bcc metals, in which the host changes"], "method": "Plane-wave PAW r²SCAN, at a cutoff of 450 eV, with no spin–orbit coupling, zero-point energy or entropy. The periodic cell has 144 sites and one guest for every 0.84 nm² of the boundary, 8.9 Å from its images. Its size is fixed, and its second boundary, whose atoms are held, is 13.6 Å away. The learned potential PET-MAD proposed forms at the boundary from 25 starts. r²SCAN relaxed 5 of those forms, mostly the likeliest to be lowest. The perfect crystal, in a cell of 128 sites, was searched likewise. The starts had the guest both on sites and in holes, and an atom that it replaces goes to the perfect crystal. A guest beside a vacancy wasn't tried, and a large one may lie lower there. Relaxations ran to 0.015 eV/Å, looser than the program's default, on 5 k-points with a Gaussian smearing of 0.25 eV. Each energy is a single point on 24 k-points, at a smearing of 0.15 eV, with a search for lower electronic states, extrapolated to no smearing. In those the program solves a few k-points and interpolates to the rest, which isn't its default, and the search's trials take a coarser mesh. The other cells' meshes are about as dense. The other methods are such single points on r²SCAN's lowest structures, scaled to their own volume of Mo: PBEsol (300 eV, lengths × 0.9932) and RPBE (300 eV, lengths × 1.008). Neighbours are an element's atoms up to 1.25 times as far as its nearest. A segregation energy is a form's energy less that of the guest's lowest form in the perfect crystal, so a negative one means that the boundary binds it. Whether the guest would dissolve or precipitate isn't tested.", "known_errors": "In our tests on 14 cases in metals, twice the area moved the lowest segregation energy by 0.04 eV on average (6% of the mean size, and at most 0.20 eV), and the change in the work of separation by 0.05 eV on average (5% of the mean size, and at most 0.39 eV). Harder searches on other potentials found a form over 0.05 eV lower, in the bulk or at the boundary, in none of 40 random cases, and on the faces in 1 of 40.", "lab_check": "This sort missed its lab check, of segregation energies in metals. Differences between guests' enthalpies in one metal were off by 0.43 eV, or 139% of their measured size. The median of three of our higher-energy boundaries stood for a polycrystal. Ours is the lowest site's energy at 0 K, while a measurement is made hot, and averages over many sites.", "clean_boundary": {"method": "r²SCAN", "crystal": "bcc", "sigma": 9, "disorientation_deg": 38.94, "energy_J_m2": 2.092, "excess_volume_A": 0.28, "work_of_separation_J_m2": 4.62, "roomiest_hole_radius_A": 2.16, "roomiest_hole_radius_in_the_bulk_A": 1.76, "repeat_in_coincidence_cells": 1, "found_by": "A search of 4,079 trials on interatomic potentials, ranked by the learned PET-MAD, varied the grains' slide, the boundary's number of atoms and its repeat, at the crystal's composition. r²SCAN relaxed the lowest candidates, and this is the lowest of those that ended soundly, or the simplest that ties with it."}, "in_the_perfect_crystal": [{"form": "in place of Mo", "r²SCAN": {"site_without_the_guest": {"neighbours": "14 Mo at a mean 2.91 Å", "Voronoi_volume_A3": 15.6}, "guest_to_neighbours_A": {"Mo": [2.81, 2.81, 2.81, 2.81, 2.81, 2.81, 2.81, 2.81, 3.17, 3.17, 3.17, 3.17, 3.17, 3.17]}, "guest_Voronoi_volume_A3": 16.8, "largest_move_of_the_host_A": 0.08, "guest_Bader_charge_e": 1.05}}], "at_the_boundary": [{"form": "in place of Mo, 0.3 Å from the plane (the roomiest site)", "such_places_per_nm2": 4.75, "r²SCAN": {"site_without_the_guest": {"neighbours": "12 Mo at a mean 3.05 Å", "Voronoi_volume_A3": 19.3}, "guest_to_neighbours_A": {"Mo": [2.87, 3.02, 3.08, 3.12, 3.12, 3.13, 3.13, 3.13, 3.13, 3.16, 3.2, 3.34, 3.34, 3.37, 3.37]}, "guest_Voronoi_volume_A3": 20.9, "largest_move_of_the_host_A": 0.26, "guest_Bader_charge_e": 1.24, "segregation_energy_eV": -2.55}}, {"form": "on a site of Mo, whose atom it has pushed into a hole, 0.3 Å from the plane", "such_places_per_nm2": 4.75, "r²SCAN": {"site_without_the_guest": {"neighbours": "12 Mo at a mean 3.05 Å", "Voronoi_volume_A3": 19.3}, "guest_to_neighbours_A": {"Mo": [2.96, 3.14, 3.15, 3.16, 3.17, 3.17, 3.17, 3.18, 3.18, 3.23, 3.24, 3.26, 3.27, 3.37, 3.37, 3.39, 3.39]}, "guest_Voronoi_volume_A3": 21.2, "largest_move_of_the_host_but_for_the_pushed_atom_A": 1.2, "guest_Bader_charge_e": 1.27, "segregation_energy_eV": -1.39}}, {"form": "in place of Mo, 1.6 Å from the plane", "such_places_per_nm2": 4.75, "r²SCAN": {"site_without_the_guest": {"neighbours": "13 Mo at a mean 2.90 Å", "Voronoi_volume_A3": 16.2}, "guest_off_that_site_A": 0.63, "guest_to_neighbours_A": {"Mo": [2.69, 2.89, 3.05, 3.08, 3.08, 3.15, 3.16, 3.16, 3.16, 3.29]}, "guest_Voronoi_volume_A3": 20.9, "largest_move_of_the_host_A": 0.72, "guest_Bader_charge_e": 1.2, "segregation_energy_eV": -1.35}}, {"form": "in place of Mo, 1.4 Å from the plane", "such_places_per_nm2": 4.75, "r²SCAN": {"site_without_the_guest": {"neighbours": "9 Mo at a mean 2.82 Å", "Voronoi_volume_A3": 16.7}, "guest_off_that_site_A": 0.72, "guest_to_neighbours_A": {"Mo": [2.65, 2.9, 3.02, 3.08, 3.08, 3.14, 3.14, 3.16, 3.16]}, "guest_Voronoi_volume_A3": 20.8, "largest_move_of_the_host_A": 0.8, "guest_Bader_charge_e": 1.19, "segregation_energy_eV": -1.24}}, {"form": "in place of Mo, on the plane (the tightest site)", "such_places_per_nm2": 4.75, "r²SCAN": {"site_without_the_guest": {"neighbours": "11 Mo at a mean 2.78 Å", "Voronoi_volume_A3": 15.1}, "guest_to_neighbours_A": {"Mo": [2.61, 2.66, 2.79, 2.79, 2.81, 2.81, 2.99, 3.07, 3.08, 3.08, 3.08]}, "guest_Voronoi_volume_A3": 17.3, "largest_move_of_the_host_A": 0.23, "guest_Bader_charge_e": 0.97, "segregation_energy_eV": 0.6}}], "lowest_form": {"segregation_energy_eV": {"r²SCAN": -2.55, "PBEsol": -2.34, "RPBE": -2.42}, "agreement": "The methods agree on the sign. In r²SCAN, PBEsol and RPBE the boundary binds the guest. They span 0.21 eV, or 8% of the largest."}, "cohesion": {"method": "The cell is parted at the weakest cut that was found for the clean boundary (others may be as weak) by 13 Å of vacuum, with a dipole correction, and relaxed. The change in the work of separation is the guest's energy on the faces less that in its lowest form at the boundary (Rice and Wang's measure), so a positive one strengthens it and a negative one embrittles it. This is ideal brittle parting, with no plasticity, and it matters only as far as the guest gathers there. r²SCAN relaxed 4 of the potential's forms on the faces.", "lab_check": "This sort passed its lab check, of the sign of a guest's effect on cohesion in metals. Most of those measurements are loose, and the size of the change is unchecked.", "with_the_guest_in_its_lowest_form_on_or_just_under_either_face": {"form": "in place of Mo, 0.8 Å beyond the outermost plane of a face", "r²SCAN": {"site_without_the_guest": {"neighbours": "5 Mo at a mean 2.65 Å"}, "guest_off_that_site_A": 0.9, "guest_to_neighbours_A": {"Mo": [3.15, 3.21, 3.21, 3.26, 3.36, 3.36, 3.75]}, "largest_move_of_the_host_A": 0.14, "guest_Bader_charge_e": 1.29, "change_in_work_function_eV": -0.65, "segregation_energy_eV": -4.49}, "change_in_work_of_separation_eV_per_guest": {"r²SCAN": -1.94, "PBEsol": -2.03, "RPBE": -1.8}, "at_this_coverage": {"r²SCAN": {"J_m2": -0.37, "percent_of_the_clean_work": -8.0}}, "agreement": "The methods agree on the sign. In r²SCAN, PBEsol and RPBE it lowers the work of separation of the boundary. They span 0.23 eV, or 11% of the largest."}, "with_the_guest_left_where_that_cut_finds_it": {"form": "in place of Mo, 0.3 Å beyond the outermost plane of a face", "r²SCAN": {"site_without_the_guest": {"neighbours": "8 Mo at a mean 2.81 Å"}, "guest_off_that_site_A": 0.95, "guest_to_neighbours_A": {"Mo": [3.09, 3.18, 3.27, 3.27, 3.3, 3.3, 3.34, 3.38, 3.39]}, "largest_move_of_the_host_A": 0.61, "guest_Bader_charge_e": 1.3, "change_in_work_function_eV": -0.29, "segregation_energy_eV": -4.13}, "change_in_work_of_separation_eV_per_guest": {"r²SCAN": -1.59, "PBEsol": -1.65, "RPBE": -1.48}, "at_this_coverage": {"r²SCAN": {"J_m2": -0.3, "percent_of_the_clean_work": -6.5}}, "agreement": "The methods agree on the sign. In r²SCAN, PBEsol and RPBE it lowers the work of this parting, which isn't the easiest. They span 0.17 eV, or 10% of the largest."}}, "structure": {"about": "The lowest form at the boundary, relaxed in r²SCAN, in Å, from the guest outwards. The boundary is normal to z.", "cell": [[8.912, 0.0, 0.0], [0.0, 9.452, 0.0], [0.0, 0.0, 27.294]], "atoms": "Ca 0.00 0.00 0.00; Mo 0.00 -2.87 -0.02; Mo 0.00 2.67 1.41; Mo 0.00 2.77 -1.36; Mo 2.29 0.48 2.07; Mo -2.29 0.48 2.07; Mo -2.29 0.56 -2.05; Mo 2.29 0.56 -2.06; Mo -2.27 2.16 0.00; Mo 2.27 2.16 0.00; Mo 0.00 -1.52 -2.77; Mo 0.00 -1.59 2.78; Mo -2.23 -2.07 -1.37; Mo 2.23 -2.06 -1.37; Mo 2.23 -2.12 1.38; Mo -2.23 -2.12 1.38; Mo 0.00 1.11 -3.45; Mo 0.00 1.02 3.49; Mo 4.45 -0.01 0.12; Mo 0.00 -4.21 -2.11; Mo 2.23 3.14 2.81; Mo 0.00 -4.29 2.08; Mo -2.24 3.14 2.81; Mo -2.23 3.24 -2.77; Mo 2.23 3.24 -2.77; Mo 2.23 -0.95 -4.25; Mo -2.23 -0.95 -4.25; Mo 2.23 -1.05 4.28; Mo -2.23 -1.05 4.28; Mo -4.46 -2.65 -0.01; Mo 2.26 -4.73 0.27; Mo -2.27 -4.73 0.27; Mo 4.45 2.66 1.39; Mo -4.46 2.76 -1.37; Mo -4.46 -1.52 -2.77; Mo 4.45 -1.60 2.78; Mo -2.24 -3.62 -3.49; Mo 2.24 -3.62 -3.49; Mo 2.23 -3.71 3.50; Mo -2.24 -3.71 3.50; Mo 0.00 3.68 4.30; Mo 2.22 1.56 5.00; Mo -2.22 1.56 5.00; Mo 2.22 1.65 -4.97; Mo -2.22 1.65 -4.97; Mo 0.00 3.77 -4.27; Mo 4.45 1.01 3.47; Mo -4.46 1.11 -3.45; Mo 0.00 -0.44 -5.73; Mo 0.00 -0.55 5.74; Mo 0.00 -3.06 -4.98; Mo 0.00 -3.16 4.98; Mo -4.46 -4.18 -2.06; Mo 4.45 -4.26 2.04; Mo 0.00 2.07 6.46; Mo 0.00 2.16 -6.43; Mo 4.45 3.67 4.29; Mo 4.46 3.77 -4.26; Mo 4.45 -0.44 -5.72; Mo 2.23 -2.55 -6.43; Mo -2.23 -2.55 -6.43; Mo 4.45 -0.55 5.74; Mo 2.23 -2.65 6.46; Mo -2.23 -2.65 6.46; Mo 4.45 -3.07 -4.98; Mo 4.45 -3.17 4.99; Mo 2.22 4.18 5.75; Mo -2.23 4.18 5.75; Mo 2.22 4.28 -5.73; Mo -2.23 4.28 -5.73; Mo 2.23 0.09 -7.22; Mo -2.23 0.09 -7.22; Mo 2.23 -0.01 7.25; Mo -2.23 -0.01 7.25; Mo 4.45 2.07 6.45; Mo 4.46 2.17 -6.42; Mo 0.00 -2.02 -7.93; Mo 0.00 -2.12 7.95; Mo 0.00 -4.64 -7.23; Mo 0.00 4.72 7.25; Mo 2.23 2.60 7.96; Mo -2.23 2.60 7.96; Mo 2.23 2.70 -7.94; Mo -2.23 2.70 -7.94; Mo 0.00 0.61 -8.69; Mo 0.00 0.50 8.71; Mo -4.46 -2.02 -7.94; Mo 4.45 -2.12 7.96; Mo 4.46 -4.64 -7.22; Mo 4.45 4.72 7.25; Mo 2.23 -1.52 -9.39; Mo -2.23 -1.52 -9.39; Mo 4.46 0.61 -8.69; Mo 4.45 0.50 8.71; Mo 2.23 -1.62 9.42; Mo -2.23 -1.62 9.42; Mo -2.23 -4.12 -8.70; Mo 2.23 -4.12 -8.70; Mo 0.00 3.10 9.42; Mo 0.00 3.21 -9.39; Mo 2.23 -4.23 8.71; Mo -2.23 -4.23 8.71; Mo -2.23 1.14 -10.18; Mo 2.23 1.14 -10.18; Mo 2.23 1.04 10.21; Mo -2.23 1.04 10.21; Mo 0.00 -3.58 -10.19; Mo 0.00 -3.69 10.21; Mo 4.45 3.10 9.42; Mo 4.46 3.21 -9.39; Mo 0.00 -0.98 -10.88; Mo 0.00 -1.08 10.92; Mo 4.46 -3.58 -10.19; Mo -2.23 3.74 -10.88; Mo 2.23 3.74 -10.88; Mo 2.23 3.64 10.92; Mo -2.23 3.64 10.92; Mo 0.00 1.61 11.62; Mo 4.45 -3.69 10.21; Mo 0.00 1.71 -11.65; Mo -4.46 -0.98 -10.88; Mo 4.45 -1.08 10.92; Mo 2.23 -3.11 11.62; Mo -2.23 -3.11 11.62; Mo 2.23 -3.02 -11.65; Mo -2.23 -3.02 -11.65; Mo 2.23 -0.45 -12.27; Mo -2.23 -0.45 -12.27; Mo 2.23 -0.56 12.30; Mo -2.23 -0.56 12.30; Mo 4.45 1.61 11.62; Mo 4.45 1.71 -11.65; Mo 0.00 4.16 12.30; Mo 0.00 4.28 -12.27; Mo 0.00 0.06 13.64; Mo 0.00 -2.57 -13.43; Mo 4.45 4.16 12.30; Mo 4.45 4.28 -12.27; Mo 2.23 2.15 -13.43; Mo -2.23 2.15 -13.43; Mo 4.45 0.06 13.64; Mo 4.45 -2.57 -13.43; Mo 2.23 -4.67 13.64; Mo -2.23 -4.67 13.64"}, "run_times": ["relaxations with the learned potential PET-MAD, which propose the guest's sites, 3 runs (128 to 144 atoms): 87 to 173 s each on 16 vCPUs (AMD EPYC).", "r²SCAN relaxation, 14 runs (128 to 145 atoms): 177 to 2,872 s each on 8 vCPUs (AMD EPYC, AMD EPYC 9755, Intel Xeon).", "r²SCAN single point, with a search for lower electronic states, in the DFT code, 2 runs (128 atoms): 340 to 735 s each on 16 vCPUs (AMD EPYC, Intel Xeon).", "PBEsol stresses of the perfect crystal, for its lattice, in the DFT code (1 atoms): 5 s on 16 vCPUs (AMD EPYC).", "PBEsol single point, with a search for lower electronic states, in the DFT code, 3 runs (128 to 144 atoms): 144 to 545 s each on 16 vCPUs (AMD EPYC).", "RPBE stresses of the perfect crystal, for its lattice, in the DFT code (1 atoms): 4 s on 16 vCPUs (AMD EPYC).", "RPBE single point, with a search for lower electronic states, in the DFT code, 3 runs (128 to 144 atoms): 100 to 686 s each on 16 vCPUs (AMD EPYC, Intel Xeon).", "r²SCAN single point, with a search for lower electronic states, in the DFT code (144 atoms): 48 s on one H200.", "r²SCAN single point, with a search for lower electronic states, in the DFT code, 8 runs (144 to 145 atoms): 56 to 110 s each on one H100.", "PBEsol single point, with a search for lower electronic states, in the DFT code, 4 runs (144 atoms): 27 to 49 s each on one H100.", "RPBE single point, with a search for lower electronic states, in the DFT code, 3 runs (144 atoms): 39 to 45 s each on one H100.", "RPBE single point, with a search for lower electronic states, in the DFT code (144 atoms): 27 s on one H200.", "r²SCAN relaxation (144 atoms): 19 s on one H200.", "r²SCAN relaxation, 4 runs (144 to 145 atoms): 734 to 946 s each on 16 vCPUs (AMD EPYC 9755, Intel Xeon 6975P-C).", "r²SCAN relaxation, 3 runs (144 atoms): 27 to 30 s each on one H100."]}